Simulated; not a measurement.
{"series": "The (111) films of OsAl (CsCl type) with both faces ending in Al", "what_changes": "the thickness", "about": "These values are gathered from the members' own records, and the series may have further members that aren't given here. A pair of members is compared in the methods that have both. The methods disagree on it if two put it in opposite orders, each by more than any stated margin, and it's otherwise too close to tell if one is within that margin. Signs are counted likewise. A percentage is null where the mean size is within the margin. Agreement between methods doesn't show that they're right.", "quantities": [{"quantity": "the ballistic conductance per area along [10-1], in 1/(fΩ m²)", "methods_and_checks": ["Plane-wave DFT in VASP, for perfect, free-standing cuts through the crystal, relaxed in r²SCAN in their shortest repeat, and scaled to each other method's lattice. PBEsol+SOC has spin–orbit coupling. Sizes are nominal. The ballistic conductance counts the open channels at 300 K, and isn't a resistivity. It hasn't been checked against measurements."], "members": [{"member": "0.43 nm, of Al3Os2", "note": "It has moments in r²SCAN, unlike the bulk in these runs. r²SCAN tends to overestimate a metal's moments, so they may be too large or spurious. The methods differ by over half on the largest moment, which is part of their spread.", "r²SCAN": 0.963, "PBEsol": 1.05, "RPBE": 1.06, "PBEsol+SOC": 0.894}, {"member": "0.78 nm, of Al5Os4", "r²SCAN": 0.768, "PBEsol": 0.797, "RPBE": 0.75, "PBEsol+SOC": 0.743}, {"member": "1.12 nm, of Al7Os6", "r²SCAN": 0.788, "PBEsol": 0.793, "RPBE": 0.765, "PBEsol+SOC": 0.683}, {"member": "1.82 nm, of Al11Os10", "r²SCAN": 0.808, "PBEsol": 0.828, "RPBE": 0.799, "PBEsol+SOC": 0.751}, {"member": "3.03 nm, of Al18Os17", "r²SCAN": 0.895, "PBEsol": 0.888, "RPBE": 0.868, "PBEsol+SOC": 0.795}], "agreement": {"margin": 0.04, "all methods": {"on_each_member's_sign": {"agree": 5, "disagree": 0}, "on_each_pair's_order": {"agree": 7, "disagree": 0, "too_close_to_tell": 3}}, "PBEsol against r²SCAN": {"on_each_member's_sign": {"agree": 5, "disagree": 0}, "on_each_pair's_order": {"agree": 7, "disagree": 0, "too_close_to_tell": 3}, "mean_difference": 0.0268, "mean_absolute_difference_as_percent_of_the_mean_size": 3.5, "mean_absolute_difference_in_changes_between_members_as_percent_of_their_mean_size": 42.7}, "RPBE against r²SCAN": {"on_each_member's_sign": {"agree": 5, "disagree": 0}, "on_each_pair's_order": {"agree": 7, "disagree": 0, "too_close_to_tell": 3}, "mean_difference": 0.004, "mean_absolute_difference_as_percent_of_the_mean_size": 4.1, "mean_absolute_difference_in_changes_between_members_as_percent_of_their_mean_size": 52.7}, "PBEsol+SOC against r²SCAN": {"on_each_member's_sign": {"agree": 5, "disagree": 0}, "on_each_pair's_order": {"agree": 7, "disagree": 0, "too_close_to_tell": 3}, "mean_difference": -0.0712, "mean_absolute_difference_as_percent_of_the_mean_size": 8.4, "mean_absolute_difference_in_changes_between_members_as_percent_of_their_mean_size": 40.8}}}, {"quantity": "the ballistic conductance per area along [1-21], in 1/(fΩ m²)", "methods_and_checks": ["Plane-wave DFT in VASP, for perfect, free-standing cuts through the crystal, relaxed in r²SCAN in their shortest repeat, and scaled to each other method's lattice. PBEsol+SOC has spin–orbit coupling. Sizes are nominal. The ballistic conductance counts the open channels at 300 K, and isn't a resistivity. It hasn't been checked against measurements."], "members": [{"member": "0.43 nm, of Al3Os2", "note": "It has moments in r²SCAN, unlike the bulk in these runs. r²SCAN tends to overestimate a metal's moments, so they may be too large or spurious. The methods differ by over half on the largest moment, which is part of their spread.", "r²SCAN": 0.932, "PBEsol": 1.03, "RPBE": 1.02, "PBEsol+SOC": 0.883}, {"member": "0.78 nm, of Al5Os4", "r²SCAN": 0.774, "PBEsol": 0.803, "RPBE": 0.757, "PBEsol+SOC": 0.744}, {"member": "1.12 nm, of Al7Os6", "r²SCAN": 0.777, "PBEsol": 0.782, "RPBE": 0.757, "PBEsol+SOC": 0.677}, {"member": "1.82 nm, of Al11Os10", "r²SCAN": 0.789, "PBEsol": 0.81, "RPBE": 0.779, "PBEsol+SOC": 0.737}, {"member": "3.03 nm, of Al18Os17", "r²SCAN": 0.88, "PBEsol": 0.868, "RPBE": 0.849, "PBEsol+SOC": 0.788}], "agreement": {"margin": 0.04, "all methods": {"on_each_member's_sign": {"agree": 5, "disagree": 0}, "on_each_pair's_order": {"agree": 7, "disagree": 0, "too_close_to_tell": 3}}, "PBEsol against r²SCAN": {"on_each_member's_sign": {"agree": 5, "disagree": 0}, "on_each_pair's_order": {"agree": 7, "disagree": 0, "too_close_to_tell": 3}, "mean_difference": 0.0282, "mean_absolute_difference_as_percent_of_the_mean_size": 4.0, "mean_absolute_difference_in_changes_between_members_as_percent_of_their_mean_size": 58.2}, "RPBE against r²SCAN": {"on_each_member's_sign": {"agree": 5, "disagree": 0}, "on_each_pair's_order": {"agree": 7, "disagree": 0, "too_close_to_tell": 3}, "mean_difference": 0.002, "mean_absolute_difference_as_percent_of_the_mean_size": 4.0, "mean_absolute_difference_in_changes_between_members_as_percent_of_their_mean_size": 59.2}, "PBEsol+SOC against r²SCAN": {"on_each_member's_sign": {"agree": 5, "disagree": 0}, "on_each_pair's_order": {"agree": 7, "disagree": 0, "too_close_to_tell": 3}, "mean_difference": -0.0646, "mean_absolute_difference_as_percent_of_the_mean_size": 7.8, "mean_absolute_difference_in_changes_between_members_as_percent_of_their_mean_size": 43.7}}}, {"quantity": "the excess energy over the bulk and any surplus element, for the nominal surface, as a mean of both faces, in J/m²", "methods_and_checks": ["Plane-wave DFT in VASP, for perfect, free-standing cuts through the crystal, relaxed in r²SCAN in their shortest repeat, and scaled to each other method's lattice. PBEsol+SOC has spin–orbit coupling. Sizes are nominal. The ballistic conductance counts the open channels at 300 K, and isn't a resistivity. It hasn't been checked against measurements."], "members": [{"member": "0.43 nm, of Al3Os2", "note": "It has moments in r²SCAN, unlike the bulk in these runs. r²SCAN tends to overestimate a metal's moments, so they may be too large or spurious. The methods differ by over half on the largest moment, which is part of their spread.", "r²SCAN": 2.25, "PBEsol": 2.32, "RPBE": 1.92}, {"member": "0.78 nm, of Al5Os4", "r²SCAN": 2.22, "PBEsol": 2.28, "RPBE": 1.88}, {"member": "1.12 nm, of Al7Os6", "r²SCAN": 2.21, "PBEsol": 2.26, "RPBE": 1.87}, {"member": "1.82 nm, of Al11Os10", "r²SCAN": 2.22, "PBEsol": 2.27, "RPBE": 1.88}, {"member": "3.03 nm, of Al18Os17", "r²SCAN": 2.23, "PBEsol": 2.27, "RPBE": 1.88}], "agreement": {"margin": 0.03, "all methods": {"on_each_member's_sign": {"agree": 5, "disagree": 0}, "on_each_pair's_order": {"agree": 1, "disagree": 0, "too_close_to_tell": 9}}, "PBEsol against r²SCAN": {"on_each_member's_sign": {"agree": 5, "disagree": 0}, "on_each_pair's_order": {"agree": 1, "disagree": 0, "too_close_to_tell": 9}, "mean_difference": 0.054, "mean_absolute_difference_as_percent_of_the_mean_size": 2.4, "mean_absolute_difference_in_changes_between_members_as_percent_of_their_mean_size": null}, "RPBE against r²SCAN": {"on_each_member's_sign": {"agree": 5, "disagree": 0}, "on_each_pair's_order": {"agree": 1, "disagree": 0, "too_close_to_tell": 9}, "mean_difference": -0.34, "mean_absolute_difference_as_percent_of_the_mean_size": 15.3, "mean_absolute_difference_in_changes_between_members_as_percent_of_their_mean_size": null}}}]}